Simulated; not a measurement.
{"property": "how strain changes a point defect's energies", "host": "In0.5Ga0.5As ordered in (001) planes", "formula": "InGaAs2", "defect": "Sc on a site of Ga", "symbol": "Sc_Ga", "method": "Plane-wave PAW DFT, in a supercell of 256 sites with one k-point away from Γ, Gaussian smearing of 0.01 eV and no symmetry, at 0 K and without vibrations, dispersion or spin–orbit coupling. Each charge starts from its own lowest site, structure and spin, which a search of many sites, rebonded shapes and random moves had found in r²SCAN and HSE06, without strain. HSE06 relaxed the atoms to 0.005 eV/Å without strain, and to 0.01 at each strain of the series. DD-r²SCAN and r²SCAN each moved the atoms again, without strain. Each method has its own lattice and elastic constants, and its cutoff's middle is 390 eV in HSE06, 450 eV in DD-r²SCAN and 450 eV in r²SCAN. DD-r²SCAN is a dielectric-dependent global hybrid on r²SCAN, whose 8.0% of exact exchange is the inverse of r²SCAN's optical permittivity. Each relaxed cell was searched for lower electronic states. A strained one starts from the unstrained structure and magnetic order, so another form may come lower under strain. Dipoles come from the stress less the perfect supercell's, averaged over the defect's own symmetry.", "known_error": "Against measurements, and as a share of their mean size, HSE06 missed the volumes of 12 dopants in Si, Ge, GaAs and diamond by 20% on average, the pressure shifts of 16 levels in Si, Ge, GaAs and InP by 19%, and the traceless dipoles of 6 defects in Si and diamond by 26%, with every clear sign right. Most of those levels' shifts are largely the band's own. No other host was checked, and so no oxide or nitride.", "definitions": "Strain and stress are positive in tension. The conventional cell's a lies along x and its b in the plane of x and y, and tensors are listed as xx, yy, zz, yz, xz and xy. The elastic dipole is minus the formation energy's slope in the strain, with the atoms' chemical potentials fixed. The relaxation volume is that energy's slope in the pressure, where 1 Å³ is 6.24 meV/GPa. It's the crystal's change of volume at a fixed number of sites. An atom's listed neighbours are only its nearest, and may leave out bonds that are over about a tenth longer. This ordered cell's [1 0 0] is zinc blende's [1 1 0]. Under biaxial strain the crystal is a film on the named plane with a free face, and under uniaxial stress a bar along the named direction with free sides, both by linear elasticity. The values hold only for the printed form and its copies under the host's symmetry. Any form on an unlike site or along an unlike bond wasn't strained, though it can lie close in energy and have slopes of the other sign.", "notes": [], "host_crystal": {"space_group": "P-4m2", "a_b_c_Å": {"HSE06": [4.16, 4.16, 5.926], "DD-r²SCAN": [4.144, 4.144, 5.91], "r²SCAN": [4.153, 4.153, 5.922]}, "volume_per_atom_Å3": {"HSE06": 25.64, "DD-r²SCAN": 25.38, "r²SCAN": 25.54}, "bulk_modulus_GPa": {"HSE06": 64, "DD-r²SCAN": 66, "r²SCAN": 64}, "elastic_constants_in_HSE06_GPa": {"C11": 119, "C12": 24, "C13": 47, "C33": 100, "C44": 47, "C66": 25}, "band_gap_eV": {"HSE06": 0.61, "DD-r²SCAN": 0.67, "r²SCAN": 0.3}, "gap_under_pressure_meV_per_GPa": {"HSE06": 103.9, "DD-r²SCAN": 99.5, "r²SCAN": 96.0}}, "states": [{"charge": 0, "net_spin_μB": 0, "structure_in_HSE06": {"point_group_within_0.04_Å": "-42m", "in_words": "One Sc has 4 As at 2.62 Å, and lies on a site of Ga, which in the perfect crystal has 4 neighbours at a mean 2.49 Å.", "nearest_atoms_Å": ["Sc 0.00 0.00 0.00", "As 2.21 0.00 -1.41", "As 0.00 -2.21 1.41", "As -2.21 0.00 -1.41", "As 0.00 2.21 1.41"]}, "Bader_charges_and_volumes_in_HSE06": "Sc +1.73 e and 13.1 Å³; the perfect host's As -0.83 e and 31.3 Å³; the perfect host's Ga +0.83 e and 17.1 Å³; the perfect host's In +0.84 e and 22.9 Å³", "elastic_dipole_eV": {"HSE06": [5.2, 5.2, 3.2, 0.0, 0.0, 0.0], "DD-r²SCAN": [5.4, 5.4, 3.4, 0.0, 0.0, 0.0], "r²SCAN": [5.2, 5.2, 3.2, 0.0, 0.0, 0.0]}, "relaxation_volume_Å3": {"HSE06": 11.4, "DD-r²SCAN": 11.6, "r²SCAN": 11.4}, "slopes_of_the_formation_energy": {"meV_per_%_of_biaxial_strain": {"(0 0 1)": {"HSE06": -73, "DD-r²SCAN": -76, "r²SCAN": -73}}, "meV_per_%_of_strain_under_uniaxial_stress": {"[1 0 0]": {"HSE06": -36, "DD-r²SCAN": -38, "r²SCAN": -36}}}}], "agreement_of_the_methods": "Each of the defect's volumes and slopes has 3 methods. Of the 3 that aren't close to zero, they agree on every sign, and their range is a median 4% of the largest size.", "series_in_HSE06": {"hydrostatic_pressure": {"volume_change_%": [-1.5, 0.0, 1.5], "pressure_GPa": [1.0, 0.0, -0.92], "band_gap_eV": [0.708, 0.608, 0.509], "charge_0": {"change_in_formation_energy_meV": [69, 0, -67], "mean_distance_from_Sc_to_its_4_nearest_As_Å": [2.612, 2.624, 2.636]}}, "biaxial_strain_on_(0 0 1)": {"strain_%": [-2.0, -1.0, 0.0, 1.0, 2.0], "stress_GPa": [-2.12, -1.02, 0.0, 0.96, 1.85], "volume_change_per_unit_strain": 1.05, "band_gap_eV": [0.675, 0.645, 0.608, 0.566, 0.484], "charge_0": {"change_in_formation_energy_meV": [140, 72, 0, -74, -150], "mean_distance_from_Sc_to_its_4_nearest_As_Å": [2.607, 2.615, 2.624, 2.633, 2.642]}}, "uniaxial_stress_along_[1 0 0]": {"strain_%": [-1.0, 0.0, 1.0], "stress_GPa": [-0.99, 0.0, 0.95], "volume_change_per_unit_strain": 0.52, "band_gap_eV": [0.587, 0.608, 0.552], "charge_0": {"change_in_formation_energy_meV": [34, 0, -37], "mean_distance_from_Sc_to_its_4_nearest_As_Å": [2.62, 2.624, 2.628]}}}, "run_times": ["HSE06 relaxation and search for lower states of the perfect supercell, in the DFT code (256 atoms): 104 s on one H200.", "HSE06 relaxation and search for lower states, in the DFT code (256 atoms): 102 s on one H100.", "HSE06 relaxations and searches for lower states under strain of the perfect supercell, in the DFT code, 3 runs (256 atoms): 194 to 353 s each on one H200.", "HSE06 relaxations and searches for lower states under strain, in the DFT code (256 atoms): 814 s on one H100.", "DD-r²SCAN relaxation and search for lower states of the perfect supercell, in the DFT code (256 atoms): 133 s on one H200.", "DD-r²SCAN relaxation and search for lower states, in the DFT code (256 atoms): 131 s on one H100.", "r²SCAN relaxation and search for lower states of the perfect supercell, in the DFT code (256 atoms): 312 s on 32 vCPUs (AMD EPYC).", "r²SCAN relaxation and search for lower states, in the DFT code (256 atoms): 664 s on 32 vCPUs (AMD EPYC 9755)."]}